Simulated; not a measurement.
{"material": "C2/c Li₃TaO₄(001) on P6₃mc InN(11-20)", "family": "junctions of semiconductors and insulators", "design": {"substrate": "InN", "film": "Li3TaO4", "fit": 1}, "method": "One abrupt interface between two stoichiometric slabs in vacuum, at 0 K, with the film strained to the substrate. Indices are on the axes of each space group's standard setting. Each crystal was relaxed beforehand in r²SCAN+rVV10 in VASP. The learned potential PET-MAD ranked its faces and endings, and with D3 chose the arrangement, and but for magnetic metals and some other magnets set the film's thinning and inner displacements and each slab's far face, which DFT holds as they are. r²SCAN+rVV10 in our DFT code (PAW, 480 eV, dipole correction) relaxed up to 6 Å on each side of the interface, and the same atoms of each slab alone, for up to three pairs of endings. The values are those of the pair with the highest work of separation less the cost of its two cuts, which is the potential's less what the bare slabs gain in DFT. Band edges are those of the unstrained bulk crystals in HSE06, plus any spin–orbit shift from r²SCAN in VASP, lined up by the atoms' potentials in each slab's middle, and followed to the interface along any field there.", "check_against_measurements": {"summary": "The valence offsets were compared with published measurements on 103 pairs, whatever face was measured, and the conduction offsets on 40, many of them derived from measured gaps. They were 0.91 and 0.93 eV off (root mean square). Half of the valence offsets were within 0.38 eV, but 19 missed by over 1 eV, and the worst by 3.9 eV. Sorted afterwards, those with a face that is said to be made neutral by a partly filled plane, or with a warning of a field, did no better than predicting no change, and those with a gap of over 6 eV were about 1.2 eV off. The work and the dipole are unchecked. About a fifth of the library was added after this comparison: most of its magnets, ordered alloys and semimetals, every crystal of over 24 atoms, and those with Pr, Nd or a noble gas.", "properties": {"valence offset": {"bar": "missed, with a mean error in a change of 0.92 eV, against a bar of 0.35 and 1.76 for predicting no change", "least_change_taken_as_resolved": "0.95 eV"}, "conduction offset": {"bar": "missed, with a mean error in a change of 0.70 eV, against a bar of 0.35 and 1.42 for predicting no change", "least_change_taken_as_resolved": "0.95 eV"}}}, "warnings": ["Only those faces of Li₃TaO₄ that have small cells were tried, so it may have one of lower energy.", "Nothing tests how far the two crystals would react in time, or whether this interface could be grown. Other faces, endings or oxygen contents can give very different values."], "caution": "Some of these results are doubtful; see the notes after them.", "substrate": {"formula": "InN", "space_group": "P6_3mc", "lattice_lengths_A": [3.54, 3.54, 5.723], "face": "(11-20)", "cells_in_the_ending": 1, "outer_planes_before_relaxing": "In₂N₂, In₂N₂ at 1.8 Å", "on_the_relaxed_bare_face": "each element's outermost atom lies at a depth of 0.0 Å for N and 0.2 Å for In", "hse06_gap_eV": 0.68, "r2scan_rvv10_gap_without_spin_orbit_coupling_eV": 0.04, "spin_orbit_coupling_included": true, "bare_ionisation_energy_eV": 5.96, "bare_electron_affinity_eV": 5.27}, "film": {"formula": "Li3TaO4", "space_group": "C2/c", "lattice_lengths_A": [8.431, 8.459, 9.246], "face": "(001)", "cells_in_the_ending": 1, "outer_planes_before_relaxing": "Li₃TaO₄, Li₃TaO₄ at 2.2 Å", "on_the_relaxed_bare_face": "each element's outermost atom lies at a depth of 0.0 Å for O, 0.1 Å for Li and 0.7 Å for Ta", "note": "The lattice lengths are the unstrained crystal's, and the bare levels the strained film's.", "hse06_gap_eV": 6.16, "r2scan_rvv10_gap_without_spin_orbit_coupling_eV": 5.12, "spin_orbit_coupling_included": true, "bare_ionisation_energy_eV": 7.72, "bare_electron_affinity_eV": 1.56}, "fit": "1 cell of Li₃TaO₄(001) on 1 of InN(11-20), with [110] along [0001], in 35.1 Å² and 132 atoms; the film is strained by +2.7% and −4.2% in the plane and +0.8% along its normal", "values": {"valence_offset_eV": -1.89, "conduction_offset_eV": 3.58, "work_of_separation_J_per_m2": 1.32, "shortest_distance_across_A": 2.04, "interface_dipole_eV": -0.12, "alignment": "straddling (type I), with the lower conduction edge in InN and the higher valence edge in InN"}, "standard_errors": {"work_of_separation_J_per_m2": 0.02, "valence_offset_eV": 0.01, "conduction_offset_eV": 0.01, "interface_dipole_eV": 0.06}, "definitions": {"valence_offset_eV": "The film's valence edge less the substrate's.", "conduction_offset_eV": "The film's conduction edge less the substrate's.", "work_of_separation_J_per_m2": "The energy to part the interface into two relaxed slabs, with the film still strained.", "shortest_distance_across_A": "The shortest distance between an atom of the substrate and one of the film.", "interface_dipole_eV": "How far joining raises the film's levels against the substrate's, from where a common vacuum level puts them.", "standard_errors": "Rough allowances for tied endings, a field in a slab, charge in r²SCAN's bands or a semimetal's gap on the k-mesh. They aren't statistical, and leave out the method's own error."}, "search": ["the learned potential PET-MAD, with D3's dispersion, relaxed 32 placings of 2 pairs of endings, and has a work of separation of 1.29 J/m² for this one", "InN ends, before relaxing and in one cell of its face, in In₂N₂, In₂N₂ at 1.8 Å", "Li₃TaO₄ ends, before relaxing and in one cell of its face, in Li₃TaO₄, Li₃TaO₄ at 2.2 Å"], "other_endings": ["in the same DFT with Li₃TaO₄ ending in Li₃TaO₄, Li₃TaO₄ at 2.1 Å, which ranks 0.06 J/m² behind: valence offset −1.91 eV, conduction offset +3.57 eV, dipole −0.01 eV and work of separation 1.28 J/m², with a bare ionisation energy of 7.85 eV for Li₃TaO₄ and Li–N nearest across (its joined cell's furthest atom, of Li, moved 0.53 Å)", "another pair of endings ties with the first, in this ranking or in the potential's alone, so its values could have come first"], "bonding": "shortest distance across 2.04 Å (Li–N, the film's atom first); contacts within 1.17 times their covalent radii and 0.7 Å of both atoms' shortest: Li–N 2.8 per nm² at 2.04 Å, Ta–N 2.8 per nm² at 2.17 Å, O–In 2.8 per nm² at 2.23 Å, Li–In 5.7 per nm² at 2.93–2.96 Å", "structure": {"cell_A": [[5.723, 0.0, 0.0], [0.0, 6.132, 0.0], [0.0, 0.0, 56.0]], "symbols": "In In N N In In N N In In N N In In N N In In N N In In N N In In N N In In N N In In N N In In N N In In N N In In N N In In N N Li O O Li Ta O Li O O Li O Ta Li O O Li Li O O Li Ta O Li O O Li O Ta Li O O Li Li O O Li Ta O Li O O Li O Ta Li O O Li Li O O Li Ta O Li O O Li O Ta Li O O Li Li O O Li Ta O Li O O Li O Ta Li O O Li", "substrate_atoms": 52, "positions_from_the_learned_potential_A": [[5.6, 3.88, 6.78], [2.74, 2.25, 6.78], [3.57, 4.13, 6.53], [0.71, 2.0, 6.53], [0.01, 0.99, 8.28], [2.87, 5.14, 8.29], [3.57, 1.03, 8.33], [0.71, 5.1, 8.33], [0.0, 4.08, 10.12], [2.87, 2.05, 10.12], [3.56, 4.1, 10.09], [0.7, 2.03, 10.09], [0.01, 1.02, 11.86], [2.87, 5.11, 11.86], [3.57, 1.02, 11.86], [0.7, 5.11, 11.86], [0.01, 4.09, 13.64], [2.87, 2.04, 13.64], [3.57, 4.09, 13.64], [0.7, 2.04, 13.64], [0.01, 1.02, 15.41], [2.87, 5.11, 15.41], [3.57, 1.02, 15.41], [0.7, 5.11, 15.41], [0.01, 4.09, 17.18], [2.87, 2.04, 17.18], [3.57, 4.09, 17.18], [0.7, 2.04, 17.18], [0.01, 1.02, 18.95], [2.87, 5.11, 18.95], [3.57, 1.02, 18.95], [0.7, 5.11, 18.95], [0.01, 4.09, 20.72], [2.87, 2.04, 20.72], [3.57, 4.09, 20.72], [0.7, 2.04, 20.72], [0.01, 1.02, 22.49], [2.87, 5.11, 22.49], [3.57, 1.02, 22.49], [0.7, 5.11, 22.49], [0.01, 4.09, 24.24], [2.86, 2.06, 24.23], [3.56, 4.1, 24.28], [0.7, 2.05, 24.24], [5.72, 1.03, 26.01], [2.88, 5.15, 26.05], [3.56, 1.04, 26.04], [0.72, 5.14, 26.0], [0.0, 4.04, 27.67], [2.71, 2.2, 27.62], [3.58, 4.1, 27.79], [0.67, 2.04, 27.71], [5.4, 5.45, 49.1], [0.63, 3.8, 49.47], [3.7, 1.61, 49.38], [2.45, 0.25, 48.85], [5.26, 2.45, 48.77], [0.7, 1.0, 48.77], [2.4, 3.06, 49.34], [3.79, 4.28, 48.69], [5.09, 2.76, 46.88], [0.83, 4.34, 46.59], [2.34, 5.77, 46.77], [3.68, 4.46, 46.79], [0.85, 0.88, 46.71], [5.12, 5.67, 46.61], [2.35, 2.85, 46.59], [3.75, 1.17, 46.48], [5.12, 2.75, 44.68], [3.67, 4.14, 44.74], [0.91, 1.29, 44.7], [5.33, 5.75, 44.62], [2.11, 2.74, 44.63], [0.88, 4.17, 44.56], [2.2, 5.81, 44.52], [3.66, 1.29, 44.52], [2.39, 2.65, 42.65], [3.83, 4.27, 42.64], [5.12, 5.88, 42.62], [3.95, 1.21, 42.56], [0.66, 4.28, 42.55], [5.16, 2.64, 42.48], [2.36, 5.91, 42.45], [0.92, 1.2, 42.45], [2.31, 2.75, 40.58], [3.67, 1.1, 40.59], [0.9, 4.37, 40.52], [5.17, 3.0, 40.49], [2.31, 5.61, 40.47], [3.68, 4.32, 40.45], [5.17, 5.72, 40.39], [0.93, 1.1, 40.37], [2.26, 5.91, 38.52], [3.73, 1.29, 38.49], [5.23, 2.69, 38.44], [0.87, 1.4, 38.41], [3.74, 4.01, 38.4], [2.28, 2.64, 38.37], [5.24, 5.91, 38.3], [0.88, 4.26, 38.31], [2.27, 5.81, 36.44], [0.83, 1.1, 36.43], [3.76, 4.37, 36.4], [2.52, 2.72, 36.33], [4.97, 5.8, 36.33], [3.79, 1.13, 36.26], [5.07, 2.74, 36.24], [0.8, 4.36, 36.24], [5.25, 5.72, 34.36], [0.98, 1.19, 34.3], [2.3, 2.83, 34.34], [1.09, 4.26, 34.27], [3.53, 1.23, 34.26], [2.28, 5.71, 34.18], [5.22, 2.89, 34.16], [3.79, 4.28, 34.16], [5.13, 5.81, 32.38], [0.85, 4.16, 32.29], [3.76, 1.31, 32.28], [2.31, 6.04, 32.17], [5.18, 2.55, 32.15], [0.82, 1.26, 32.19], [2.3, 2.69, 32.12], [3.9, 4.24, 31.95], [5.05, 2.64, 30.22], [1.02, 4.36, 30.4], [2.52, 5.81, 30.13], [3.68, 4.37, 29.92], [0.56, 1.21, 29.56], [5.39, 5.28, 29.51], [2.39, 2.91, 29.98], [3.41, 1.34, 30.38]], "relaxed_positions_A": [[5.6, 3.88, 6.78], [2.74, 2.25, 6.78], [3.57, 4.13, 6.53], [0.71, 2.0, 6.53], [0.01, 0.99, 8.28], [2.87, 5.14, 8.29], [3.57, 1.03, 8.33], [0.71, 5.1, 8.33], [0.0, 4.08, 10.12], [2.87, 2.05, 10.12], [3.56, 4.1, 10.09], [0.7, 2.03, 10.09], [0.01, 1.02, 11.86], [2.87, 5.11, 11.86], [3.57, 1.02, 11.86], [0.7, 5.11, 11.86], [0.01, 4.09, 13.64], [2.87, 2.04, 13.64], [3.57, 4.09, 13.64], [0.7, 2.04, 13.64], [0.01, 1.02, 15.41], [2.87, 5.11, 15.41], [3.57, 1.02, 15.41], [0.7, 5.11, 15.41], [0.01, 4.09, 17.18], [2.87, 2.04, 17.18], [3.57, 4.09, 17.18], [0.7, 2.04, 17.18], [0.01, 1.02, 18.95], [2.87, 5.11, 18.95], [3.57, 1.02, 18.95], [0.7, 5.11, 18.95], [0.01, 4.09, 20.72], [2.87, 2.04, 20.72], [3.57, 4.09, 20.72], [0.7, 2.04, 20.72], [0.01, 1.02, 22.49], [2.87, 5.11, 22.49], [3.57, 1.02, 22.49], [0.7, 5.11, 22.49], [0.01, 4.08, 24.25], [2.86, 2.06, 24.24], [3.56, 4.1, 24.27], [0.7, 2.05, 24.23], [5.72, 1.02, 26.01], [2.88, 5.14, 26.05], [3.56, 1.04, 26.04], [0.72, 5.13, 26.0], [0.01, 4.04, 27.68], [2.72, 2.19, 27.64], [3.59, 4.1, 27.79], [0.66, 2.04, 27.71], [5.4, 5.45, 49.12], [0.63, 3.8, 49.49], [3.7, 1.61, 49.4], [2.45, 0.25, 48.87], [5.26, 2.45, 48.79], [0.7, 1.0, 48.79], [2.41, 3.06, 49.37], [3.79, 4.28, 48.72], [5.09, 2.76, 46.9], [0.84, 4.35, 46.61], [2.34, 5.77, 46.79], [3.68, 4.46, 46.81], [0.85, 0.88, 46.73], [5.12, 5.67, 46.63], [2.35, 2.85, 46.61], [3.75, 1.17, 46.5], [5.12, 2.75, 44.71], [3.67, 4.14, 44.76], [0.91, 1.29, 44.72], [5.33, 5.76, 44.64], [2.11, 2.74, 44.65], [0.88, 4.17, 44.58], [2.2, 5.81, 44.54], [3.67, 1.29, 44.55], [2.39, 2.65, 42.67], [3.83, 4.27, 42.67], [5.12, 5.88, 42.65], [3.95, 1.21, 42.58], [0.66, 4.28, 42.57], [5.16, 2.64, 42.5], [2.36, 5.91, 42.47], [0.92, 1.2, 42.47], [2.31, 2.75, 40.6], [3.67, 1.1, 40.61], [0.9, 4.37, 40.54], [5.17, 3.0, 40.51], [2.31, 5.61, 40.5], [3.68, 4.32, 40.47], [5.18, 5.72, 40.41], [0.93, 1.1, 40.39], [2.26, 5.91, 38.54], [3.74, 1.29, 38.51], [5.23, 2.69, 38.46], [0.87, 1.4, 38.43], [3.74, 4.01, 38.42], [2.28, 2.64, 38.39], [5.24, 5.91, 38.32], [0.88, 4.26, 38.33], [2.27, 5.82, 36.46], [0.83, 1.1, 36.46], [3.76, 4.37, 36.42], [2.52, 2.72, 36.36], [4.97, 5.8, 36.35], [3.79, 1.13, 36.29], [5.08, 2.74, 36.26], [0.8, 4.37, 36.26], [5.25, 5.72, 34.38], [0.97, 1.2, 34.34], [2.3, 2.84, 34.35], [1.09, 4.27, 34.29], [3.54, 1.24, 34.28], [2.29, 5.71, 34.2], [5.23, 2.89, 34.17], [3.79, 4.28, 34.18], [5.13, 5.83, 32.41], [0.86, 4.17, 32.3], [3.77, 1.31, 32.28], [2.31, 6.05, 32.19], [5.2, 2.55, 32.16], [0.83, 1.27, 32.21], [2.32, 2.72, 32.16], [3.9, 4.24, 31.96], [5.06, 2.67, 30.23], [1.03, 4.38, 30.41], [2.52, 5.81, 30.13], [3.69, 4.38, 29.94], [0.53, 1.15, 29.55], [5.39, 5.3, 29.5], [2.4, 2.91, 29.97], [3.42, 1.34, 30.39]], "largest_force_eV_per_A": 0.014}, "notes_on_the_results": {"warnings": ["r²SCAN all but closes InN's gap, so its edges are less sure."]}, "run_times": ["structure search with the learned potential PET-MAD and D3 (132 atoms): 378 s on 16 vCPUs (Intel Xeon).", "r²SCAN+rVV10 potentials and edges of a bulk crystal in our DFT code, 2 runs (4 to 32 atoms): 4 to 25 s each on 16 vCPUs (AMD EPYC).", "HSE06 band edges of a bulk crystal in our DFT code (4 atoms): 6 s on 16 vCPUs (AMD EPYC).", "HSE06 band edges of a bulk crystal in our DFT code (32 atoms): 13 s on 60 vCPUs (AMD EPYC).", "r²SCAN+rVV10 relaxation of a slab in our DFT code, 5 runs (52 to 132 atoms): 69 to 735 s each on 16 vCPUs (Intel Xeon).", "r²SCAN+rVV10 single point of a slab in our DFT code, 5 runs (52 to 132 atoms): 23 to 94 s each on 16 vCPUs (AMD EPYC, Intel Xeon)."]}